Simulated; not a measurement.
{"subject": "Segregation of O to the Σ19 (116)[1-10] symmetric tilt boundary of Mo (bcc)", "series": ["Guests at the Σ19 (116)[1-10] symmetric tilt boundary of Mo (bcc), in which the guest changes", "O at the grain boundaries of Mo (bcc), in which the boundary changes", "O at the Σ19 (116)[1-10] symmetric tilt boundary of bcc metals, in which the host changes"], "method": "Plane-wave PAW r²SCAN, at a cutoff of 540 eV, with no spin–orbit coupling, zero-point energy or entropy. The periodic cell has 108 sites and one guest for every 0.61 nm² of the boundary, 8.2 Å from its images. Its size is fixed, and its second boundary, whose atoms are held, is 14.1 Å away. The learned potential PET-MAD proposed forms at the boundary from 180 starts. r²SCAN relaxed 18 of those forms, mostly the likeliest to be lowest. The perfect crystal, in a cell of 128 sites, was searched likewise. The starts had the guest both on sites and in holes, and an atom that it replaces goes to the perfect crystal. A guest beside a vacancy wasn't tried, and a large one may lie lower there. Relaxations ran to 0.015 eV/Å, looser than the program's default, on 6 k-points with a Gaussian smearing of 0.25 eV. Each energy is a single point on 32 k-points, at a smearing of 0.15 eV, with a search for lower electronic states, extrapolated to no smearing. In those the program solves a few k-points and interpolates to the rest, which isn't its default, and the search's trials take a coarser mesh. The other cells' meshes are about as dense. The other methods are such single points on r²SCAN's lowest structures, scaled to their own volume of Mo: PBEsol (510 eV, lengths × 0.9932) and RPBE (510 eV, lengths × 1.008). Neighbours are an element's atoms up to 1.25 times as far as its nearest. A segregation energy is a form's energy less that of the guest's lowest form in the perfect crystal, so a negative one means that the boundary binds it. Whether the guest would dissolve or precipitate isn't tested.", "known_errors": "In our tests on 14 cases in metals, twice the area moved the lowest segregation energy by 0.04 eV on average (6% of the mean size, and at most 0.20 eV), and the change in the work of separation by 0.05 eV on average (5% of the mean size, and at most 0.39 eV). Harder searches on other potentials found a form over 0.05 eV lower, in the bulk or at the boundary, in none of 40 random cases, and on the faces in 1 of 40.", "lab_check": "This sort missed its lab check, of segregation energies in metals. Differences between guests' enthalpies in one metal were off by 0.43 eV, or 139% of their measured size. The median of three of our higher-energy boundaries stood for a polycrystal. Ours is the lowest site's energy at 0 K, while a measurement is made hot, and averages over many sites.", "clean_boundary": {"method": "r²SCAN", "crystal": "bcc", "sigma": 19, "disorientation_deg": 26.53, "energy_J_m2": 2.155, "excess_volume_A": 0.3, "work_of_separation_J_m2": 4.65, "roomiest_hole_radius_A": 2.23, "roomiest_hole_radius_in_the_bulk_A": 1.76, "repeat_in_coincidence_cells": 1, "found_by": "A search of 2,052 trials on interatomic potentials, ranked by the learned PET-MAD, varied the grains' slide, the boundary's number of atoms and its repeat, at the crystal's composition. r²SCAN relaxed the lowest candidates, and this is the lowest of those that ended soundly, or the simplest that ties with it. Another form lies within 3% of its energy."}, "in_the_perfect_crystal": [{"form": "interstitial", "r²SCAN": {"nearest_site_of_the_clean_cell_A": 1.74, "guest_to_neighbours_A": {"Mo": [1.95, 1.96, 1.96, 1.96]}, "guest_Voronoi_volume_A3": 10.2, "largest_move_of_the_host_A": 0.21, "guest_Bader_charge_e": -1.24}}, {"form": "in place of Mo", "r²SCAN": {"site_without_the_guest": {"neighbours": "14 Mo at a mean 2.91 Å", "Voronoi_volume_A3": 15.6}, "guest_off_that_site_A": 1.3, "guest_to_neighbours_A": {"Mo": [2.03, 2.18, 2.18, 2.19, 2.19]}, "guest_Voronoi_volume_A3": 13.4, "largest_move_of_the_host_A": 0.18, "guest_Bader_charge_e": -1.2, "above_the_lowest_eV": 0.33}}], "at_the_boundary": [{"form": "interstitial, 0.2 Å from the plane", "such_places_per_nm2": 6.54, "r²SCAN": {"nearest_site_of_the_clean_cell_A": 1.83, "guest_to_neighbours_A": {"Mo": [2.0, 2.01, 2.04, 2.04]}, "guest_Voronoi_volume_A3": 13.0, "largest_move_of_the_host_A": 0.21, "guest_Bader_charge_e": -1.22, "segregation_energy_eV": -2.74}}, {"form": "interstitial, 0.6 Å from the plane", "such_places_per_nm2": 6.54, "r²SCAN": {"nearest_site_of_the_clean_cell_A": 1.92, "guest_to_neighbours_A": {"Mo": [2.08, 2.1, 2.11, 2.13, 2.18]}, "guest_Voronoi_volume_A3": 12.2, "largest_move_of_the_host_A": 0.17, "guest_Bader_charge_e": -1.23, "segregation_energy_eV": -2.72}}, {"form": "interstitial, on the plane", "such_places_per_nm2": 6.54, "r²SCAN": {"nearest_site_of_the_clean_cell_A": 1.85, "guest_to_neighbours_A": {"Mo": [2.07, 2.09, 2.1, 2.16, 2.22]}, "guest_Voronoi_volume_A3": 12.2, "largest_move_of_the_host_A": 0.25, "guest_Bader_charge_e": -1.23, "segregation_energy_eV": -2.58}}, {"form": "interstitial, 1.6 Å from the plane", "such_places_per_nm2": 6.54, "r²SCAN": {"nearest_site_of_the_clean_cell_A": 1.41, "guest_to_neighbours_A": {"Mo": [2.07, 2.11, 2.12, 2.12, 2.15]}, "guest_Voronoi_volume_A3": 12.2, "largest_move_of_the_host_A": 1.12, "guest_Bader_charge_e": -1.23, "segregation_energy_eV": -2.52}}, {"form": "interstitial, 1.1 Å from the plane", "such_places_per_nm2": 6.54, "r²SCAN": {"nearest_site_of_the_clean_cell_A": 1.25, "guest_to_neighbours_A": {"Mo": [2.02, 2.04, 2.07, 2.11]}, "guest_Voronoi_volume_A3": 13.3, "largest_move_of_the_host_A": 0.89, "guest_Bader_charge_e": -1.21, "segregation_energy_eV": -2.46}}, {"form": "interstitial, 0.6 Å from the plane", "such_places_per_nm2": 3.27, "r²SCAN": {"nearest_site_of_the_clean_cell_A": 1.97, "guest_to_neighbours_A": {"Mo": [2.05, 2.16, 2.17, 2.22, 2.23]}, "guest_Voronoi_volume_A3": 11.4, "largest_move_of_the_host_A": 0.1, "guest_Bader_charge_e": -1.25, "segregation_energy_eV": -2.33}}, {"form": "interstitial, 2.2 Å from the plane", "such_places_per_nm2": 3.27, "r²SCAN": {"nearest_site_of_the_clean_cell_A": 1.23, "guest_to_neighbours_A": {"Mo": [2.1, 2.15, 2.21, 2.22, 2.23, 2.41]}, "guest_Voronoi_volume_A3": 11.2, "largest_move_of_the_host_A": 0.99, "guest_Bader_charge_e": -1.27, "segregation_energy_eV": -2.33}}, {"form": "interstitial, 2.1 Å from the plane", "such_places_per_nm2": 6.54, "r²SCAN": {"nearest_site_of_the_clean_cell_A": 1.47, "guest_to_neighbours_A": {"Mo": [2.07, 2.09, 2.13, 2.13, 2.15]}, "guest_Voronoi_volume_A3": 12.2, "largest_move_of_the_host_A": 1.24, "guest_Bader_charge_e": -1.23, "segregation_energy_eV": -2.28}}, {"form": "interstitial, 1.1 Å from the plane", "such_places_per_nm2": 3.27, "r²SCAN": {"nearest_site_of_the_clean_cell_A": 2.04, "guest_to_neighbours_A": {"Mo": [2.07, 2.16, 2.16, 2.21, 2.21]}, "guest_Voronoi_volume_A3": 11.4, "largest_move_of_the_host_A": 0.16, "guest_Bader_charge_e": -1.25, "segregation_energy_eV": -2.25}}, {"form": "interstitial, 1.6 Å from the plane", "such_places_per_nm2": 6.54, "r²SCAN": {"nearest_site_of_the_clean_cell_A": 1.15, "guest_to_neighbours_A": {"Mo": [2.02, 2.04, 2.08, 2.11]}, "guest_Voronoi_volume_A3": 13.2, "largest_move_of_the_host_A": 0.98, "guest_Bader_charge_e": -1.21, "segregation_energy_eV": -2.17}}, {"form": "interstitial, 2.8 Å from the plane", "such_places_per_nm2": 3.27, "r²SCAN": {"nearest_site_of_the_clean_cell_A": 1.15, "guest_to_neighbours_A": {"Mo": [2.12, 2.15, 2.22, 2.23, 2.23, 2.33]}, "guest_Voronoi_volume_A3": 11.1, "largest_move_of_the_host_A": 1.08, "guest_Bader_charge_e": -1.27, "segregation_energy_eV": -2.08}}, {"form": "off its site, 0.2 Å from the plane, with one Mo site left empty 1.6 Å away", "such_places_per_nm2": 3.27, "r²SCAN": {"site_without_the_guest": {"neighbours": "11 Mo at a mean 2.79 Å", "Voronoi_volume_A3": 15.7}, "guest_off_that_site_A": 1.63, "guest_to_neighbours_A": {"Mo": [2.02, 2.04, 2.16, 2.3, 2.41]}, "guest_Voronoi_volume_A3": 13.8, "largest_move_of_the_host_A": 0.25, "guest_Bader_charge_e": -1.22, "segregation_energy_eV": -1.92}}, {"form": "interstitial, 0.5 Å from the plane", "such_places_per_nm2": 3.27, "r²SCAN": {"nearest_site_of_the_clean_cell_A": 1.67, "guest_to_neighbours_A": {"Mo": [2.0, 2.03, 2.06, 2.23, 2.23]}, "guest_Voronoi_volume_A3": 11.1, "largest_move_of_the_host_A": 0.36, "guest_Bader_charge_e": -1.27, "segregation_energy_eV": -1.74}}, {"form": "in place of Mo, 2.0 Å from the plane", "such_places_per_nm2": 3.27, "r²SCAN": {"site_without_the_guest": {"neighbours": "13 Mo at a mean 2.89 Å", "Voronoi_volume_A3": 16.2}, "guest_off_that_site_A": 1.4, "guest_to_neighbours_A": {"Mo": [2.0, 2.04, 2.14, 2.17]}, "guest_Voronoi_volume_A3": 14.0, "largest_move_of_the_host_A": 1.09, "guest_Bader_charge_e": -1.21, "segregation_energy_eV": -1.53}}, {"form": "interstitial, 1.0 Å from the plane", "such_places_per_nm2": 3.27, "r²SCAN": {"nearest_site_of_the_clean_cell_A": 1.58, "guest_to_neighbours_A": {"Mo": [1.99, 2.0, 2.02, 2.22, 2.23]}, "guest_Voronoi_volume_A3": 10.7, "largest_move_of_the_host_A": 0.42, "guest_Bader_charge_e": -1.28, "segregation_energy_eV": -1.52}}, {"form": "interstitial, 1.3 Å from the plane", "such_places_per_nm2": 6.54, "r²SCAN": {"nearest_site_of_the_clean_cell_A": 1.51, "guest_to_neighbours_A": {"Mo": [2.05, 2.06, 2.07, 2.1, 2.11]}, "guest_Voronoi_volume_A3": 10.6, "largest_move_of_the_host_A": 0.68, "guest_Bader_charge_e": -1.25, "segregation_energy_eV": -1.4}}, {"form": "interstitial, 2.1 Å from the plane", "such_places_per_nm2": 3.27, "r²SCAN": {"nearest_site_of_the_clean_cell_A": 1.61, "guest_to_neighbours_A": {"Mo": [1.99, 1.99, 2.05, 2.22, 2.23]}, "guest_Voronoi_volume_A3": 10.2, "largest_move_of_the_host_A": 0.41, "guest_Bader_charge_e": -1.27, "segregation_energy_eV": -1.24}}, {"form": "interstitial, 0.8 Å from the plane", "such_places_per_nm2": 6.54, "r²SCAN": {"nearest_site_of_the_clean_cell_A": 1.59, "guest_to_neighbours_A": {"Mo": [2.04, 2.07, 2.08, 2.09, 2.11]}, "guest_Voronoi_volume_A3": 10.4, "largest_move_of_the_host_A": 0.52, "guest_Bader_charge_e": -1.26, "segregation_energy_eV": -1.11}}], "lowest_form": {"segregation_energy_eV": {"r²SCAN": -2.74, "PBEsol": -2.64, "RPBE": -2.53}, "agreement": "The methods agree on the sign. In r²SCAN, PBEsol and RPBE the boundary binds the guest. They span 0.21 eV, or 8% of the largest."}, "cohesion": {"method": "The cell is parted at the weakest cut that was found for the clean boundary (others may be as weak) by 13 Å of vacuum, with a dipole correction, and relaxed. The change in the work of separation is the guest's energy on the faces less that in its lowest form at the boundary (Rice and Wang's measure), so a positive one strengthens it and a negative one embrittles it. This is ideal brittle parting, with no plasticity, and it matters only as far as the guest gathers there. r²SCAN relaxed 9 of the potential's forms on the faces.", "lab_check": "This sort passed its lab check, of the sign of a guest's effect on cohesion in metals. Most of those measurements are loose, and the size of the change is unchecked.", "with_the_guest_in_its_lowest_form_on_or_just_under_either_face": {"form": "in the outermost plane of a face, with one Mo site left empty 2.7 Å away", "r²SCAN": {"site_without_the_guest": {"neighbours": "5 Mo at a mean 2.65 Å"}, "guest_off_that_site_A": 2.68, "guest_to_neighbours_A": {"Mo": [2.06, 2.16, 2.2, 2.2]}, "largest_move_of_the_host_A": 0.21, "guest_Bader_charge_e": -1.2, "change_in_work_function_eV": 0.04, "segregation_energy_eV": -4.25}, "change_in_work_of_separation_eV_per_guest": {"r²SCAN": -1.51, "PBEsol": -1.45, "RPBE": -1.52}, "at_this_coverage": {"r²SCAN": {"J_m2": -0.4, "percent_of_the_clean_work": -8.5}}, "agreement": "The methods agree on the sign. In r²SCAN, PBEsol and RPBE it lowers the work of separation of the boundary. They span 0.07 eV, or 5% of the largest."}, "with_the_guest_left_where_that_cut_finds_it": {"form": "added, 0.7 Å beyond the outermost plane of a face", "r²SCAN": {"guest_to_neighbours_A": {"Mo": [1.91, 1.93]}, "largest_move_of_the_host_A": 0.26, "guest_Bader_charge_e": -1.06, "change_in_work_function_eV": 0.21, "segregation_energy_eV": -3.8}, "change_in_work_of_separation_eV_per_guest": {"r²SCAN": -1.07, "PBEsol": -1.1, "RPBE": -1.3}, "at_this_coverage": {"r²SCAN": {"J_m2": -0.28, "percent_of_the_clean_work": -6.0}}, "agreement": "The methods agree on the sign. In r²SCAN, PBEsol and RPBE it lowers the work of this parting, which isn't the easiest. They span 0.23 eV, or 18% of the largest."}}, "structure": {"about": "The lowest form at the boundary, relaxed in r²SCAN, in Å, from the guest outwards. The boundary is normal to z.", "cell": [[4.456, 6.867, 0.0], [-4.456, 6.867, 0.0], [0.0, 0.0, 28.196]], "atoms": "O 0.00 0.00 0.00; Mo -1.16 -0.62 -1.51; Mo 1.12 -0.77 1.47; Mo -1.21 1.42 0.83; Mo 1.12 1.48 -0.84; Mo 1.11 -0.25 -3.00; Mo -1.16 -0.42 2.99; Mo 1.11 1.72 2.54; Mo -1.15 1.91 -2.50; Mo -1.15 -3.12 -0.69; Mo 1.08 -3.26 0.73; Mo 1.09 -2.75 -2.07; Mo 3.32 -0.58 -1.39; Mo 3.33 1.40 0.76; Mo -3.38 -0.74 1.34; Mo -3.37 1.48 -0.80; Mo -1.14 -2.92 2.12; Mo 1.08 3.56 0.73; Mo -1.14 3.75 -0.67; Mo -1.15 -2.38 -3.58; Mo 3.34 -0.41 2.94; Mo -3.40 -0.23 -2.95; Mo 1.09 -2.56 3.60; Mo -1.13 3.96 2.13; Mo 1.09 -0.06 4.54; Mo -1.14 2.10 4.01; Mo -1.15 0.13 -4.53; Mo 1.09 2.29 -3.99; Mo 1.08 4.14 -2.06; Mo 1.08 -2.04 -5.05; Mo 3.31 0.13 -4.52; Mo -3.37 -0.06 4.52; Mo -1.14 -2.23 5.08; Mo -1.14 -4.98 -2.46; Mo 1.09 4.31 3.58; Mo 1.08 -5.16 2.47; Mo -1.14 4.48 -3.56; Mo 1.08 0.49 -6.04; Mo -1.14 0.29 6.05; Mo 1.08 -4.58 -3.99; Mo 1.09 2.46 5.56; Mo -1.15 2.66 -5.54; Mo -1.13 -4.77 4.01; Mo -1.15 -1.67 -6.58; Mo 3.32 0.29 6.04; Mo -3.37 0.48 -6.03; Mo 1.09 -1.87 6.59; Mo -1.13 4.64 5.08; Mo -1.14 -4.21 -5.54; Mo 1.08 4.83 -5.05; Mo 1.09 -4.41 5.56; Mo 3.31 -1.66 -6.57; Mo 1.09 0.65 7.58; Mo -1.15 0.86 -7.57; Mo -1.14 2.83 7.09; Mo 1.08 3.03 -7.06; Mo 1.08 -3.84 -7.07; Mo -1.14 -4.04 7.09; Mo 1.08 -1.29 -8.11; Mo 3.31 0.86 -7.56; Mo -3.37 0.65 7.58; Mo 1.09 5.00 6.59; Mo -1.14 -1.50 8.13; Mo -3.37 -1.29 -8.11; Mo 3.32 -1.50 8.13; Mo 1.08 1.22 -9.07; Mo -1.14 1.01 9.11; Mo 1.09 3.19 8.62; Mo -1.14 3.41 -8.60; Mo -1.14 -3.46 -8.60; Mo 1.09 -3.68 8.61; Mo 3.32 1.01 9.11; Mo -3.37 1.22 -9.07; Mo -1.14 -0.93 -9.64; Mo 1.09 -1.16 9.64; Mo 3.31 -0.93 -9.64; Mo -3.37 -1.16 9.64; Mo 1.08 -3.08 -10.13; Mo -1.14 1.57 -10.55; Mo 1.09 1.34 10.59; Mo -1.14 -3.32 10.16; Mo -1.14 3.55 10.16; Mo 1.08 3.79 -10.13; Mo 3.31 1.57 -10.55; Mo -3.37 1.34 10.59; Mo -1.14 -0.80 11.21; Mo 1.08 -0.57 -11.23; Mo 3.32 -0.80 11.20; Mo -3.37 -0.57 -11.23; Mo -1.14 -2.67 -11.66; Mo 1.09 -2.93 11.68; Mo 1.09 1.95 -11.98; Mo -1.14 1.69 12.08; Mo 1.09 3.93 11.68; Mo -1.14 4.20 -11.66; Mo 3.31 1.69 12.08; Mo 1.09 -0.47 12.74; Mo -1.14 -0.26 -12.82; Mo 1.09 -4.92 -11.98; Mo -3.37 -0.47 12.74; Mo 3.31 -0.26 -12.82; Mo -1.14 -2.52 13.28; Mo 1.09 -2.38 -13.35; Mo -1.14 2.31 -13.36; Mo 1.09 2.04 13.45; Mo -1.14 4.35 13.28; Mo 1.09 4.48 -13.35; Mo -1.14 -4.56 -13.36; Mo 1.09 -4.82 13.45"}, "run_times": ["relaxations with the learned potential PET-MAD, which propose the guest's sites, 3 runs (108 to 128 atoms): 91 to 473 s each on 16 vCPUs (AMD EPYC, Intel Xeon).", "r²SCAN relaxation, 34 runs (108 to 129 atoms): 162 to 940 s each on 8 vCPUs (AMD EPYC, Intel Xeon).", "r²SCAN single point, with a search for lower electronic states, in the DFT code, 20 runs (108 to 129 atoms): 36 to 66 s each on one H200.", "PBEsol stresses of the perfect crystal, for its lattice, in the DFT code (1 atoms): 5 s on 16 vCPUs (AMD EPYC).", "PBEsol single point, with a search for lower electronic states, in the DFT code (129 atoms): 242 s on 16 vCPUs (AMD EPYC).", "PBEsol single point, with a search for lower electronic states, in the DFT code, 6 runs (108 to 128 atoms): 21 to 37 s each on one H200.", "RPBE stresses of the perfect crystal, for its lattice, in the DFT code (1 atoms): 4 s on 16 vCPUs (AMD EPYC).", "RPBE single point, with a search for lower electronic states, in the DFT code (129 atoms): 234 s on 16 vCPUs (AMD EPYC).", "RPBE single point, with a search for lower electronic states, in the DFT code, 6 runs (108 to 128 atoms): 22 to 35 s each on one H200.", "r²SCAN single point, with a search for lower electronic states, in the DFT code, 6 runs (108 to 109 atoms): 666 to 2,404 s each on 16 vCPUs (AMD EPYC, Intel Xeon).", "r²SCAN relaxation, 11 runs (108 to 109 atoms): 16 to 24 s each on one H200.", "r²SCAN relaxation (107 atoms): 373 s on 16 vCPUs (AMD EPYC)."]}